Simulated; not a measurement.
{"material": "P6₃/mmc Tc(10-10) on C2/m Al₂O₃(100)", "family": "metals on semiconductors and insulators", "design": {"substrate": "Al2O3 C2/m", "film": "Tc", "fit": 1}, "method": "One abrupt interface between two stoichiometric slabs in vacuum, at 0 K, with the film strained to the substrate. Each crystal was relaxed beforehand in r²SCAN+rVV10 in VASP. The learned potential PET-MAD ranked its faces and endings, and with D3 chose the arrangement, and but for a ferromagnet set the film's thinning and inner displacements and each slab's far face, which DFT holds as they are. r²SCAN+rVV10 in our DFT code (PAW, 480 eV, dipole correction) relaxed up to 6 Å on each side of the interface, and the same atoms of each slab alone, for up to three pairs of endings. The values are those of the pair with the highest work of separation less what its two cuts cost in the potential. Band edges are those of the unstrained bulk crystals in HSE06, plus any spin–orbit shift from r²SCAN in VASP, lined up by the atoms' potentials in each slab's middle, and followed to the interface along any field there.", "check_against_measurements": {"summary": "The barriers were compared with published measurements on 249 pairs, whatever face was measured and with a pair's two barriers related by its measured gap, and were 0.45 eV off for electrons and 0.53 for holes (root mean square), with the largest misses on wide gaps. Their differences between two substrates under one metal beat predicting none, though for electrons only narrowly without the gaps of over 5 eV, but those between two metals on one substrate didn't: they were 0.44 eV off against 0.38, though 70% of those measured at 0.2 eV or more had the right sign. The works were compared with those of 62 pairs, mostly from liquid drops on ceramics or glass and then raised by 28% (the median by which the solid metals' calculated surface energies exceed their liquids' measured surface tensions), and were 0.76 J/m² too high on average, most of all on nitrides, SiC and diamond, and their differences were worse than predicting none (1.04 against 0.54 J/m²). The dipole is unchecked. Where two metals' barriers were calculated to differ by 0.65 eV or more, the measured difference was typically a third of that, so a ranking of metals is the calculation's, and may not hold in real contacts. The 25 electron barriers that were calculated at 0.6 eV or less, with 1.5 eV or more for holes, were 0.5 eV too low on average. About a fifth of the library was added after this comparison: most of its magnets, ordered alloys and semimetals, every crystal of over 24 atoms, and those with Pr, Nd or a noble gas. Eleven electron barriers with those metals, seven of them Cr's, were then 0.77 eV off, or 0.43 without Cr on BN, which was 2.2 eV too low. Three more were stopped unfinished.", "properties": {"electron barrier": {"bar": "missed, with an error in a change of substrate of 0.63 eV, against a bar of 0.40 and 1.31 for predicting no change", "least_change_taken_as_resolved": "0.65 eV"}, "hole barrier": {"bar": "missed, with an error in a change of substrate of 0.80 eV, against a bar of 0.40 and 1.71 for predicting no change", "least_change_taken_as_resolved": "0.8 eV"}}, "failed": {"a barrier's change between two metals on one substrate": "an error of 0.44 eV, against a bar of 0.40 and 0.38 for predicting no change", "work of separation": "an error in a change of 1.04 J/m², against a bar of 0.45 and 0.54 for predicting no change"}}, "known_limit": "Against measurements of liquid metals on crystals with a gap, this method's works of separation did worse than predicting no change. They are those of ideal, clean faces, and can be many times the measured ones, above all on diamond, SiC and nitrides. Our DFT code often warns that a k-mesh, which is shifted off Γ, lacks the crystal's symmetry. For 107 bulk crystals with that warning, the HSE06 gaps were within 0.1 eV of VASP's. Its effect on the slabs is untested.", "warnings": ["Nothing tests whether the two crystals would react, or whether this interface could be grown. Other faces, endings or oxygen contents can give very different values."], "substrate": {"formula": "Al2O3", "space_group": "C2/m", "lattice_lengths_A": [11.754, 2.903, 5.61], "face": "(100)", "cells_in_the_ending": 1, "outer_planes_before_relaxing": "AlO₂, Al at 0.9 Å, O₂ at 2.0 Å", "hse06_gap_eV": 6.64, "spin_orbit_coupling_included": false, "bare_ionisation_energy_eV": 7.94, "bare_electron_affinity_eV": 1.3}, "film": {"formula": "Tc", "space_group": "P6_3/mmc", "lattice_lengths_A": [2.733, 2.733, 4.377], "face": "(10-10)", "cells_in_the_ending": 1, "outer_planes_before_relaxing": "Tc, Tc at 0.8 Å, Tc at 2.4 Å", "bare_work_function_eV": 4.63}, "fit": "4 cells of Tc(10-10) on 3 of Al₂O₃(100), with [1-210] along [001], in 48.9 Å² and 160 atoms; the film is strained by +2.6% and −0.5% in the plane and −0.9% along its normal", "values": {"electron_barrier_eV": 2.39, "hole_barrier_eV": 4.24, "work_of_separation_J_per_m2": 1.19, "shortest_distance_across_A": 2.3, "interface_dipole_eV": 0.94}, "standard_errors": {}, "definitions": {"electron_barrier_eV": "The substrate's conduction edge less the Fermi level.", "hole_barrier_eV": "The Fermi level less the substrate's valence edge.", "work_of_separation_J_per_m2": "The energy to part the interface into two relaxed slabs, with the film still strained.", "shortest_distance_across_A": "The shortest distance between an atom of the substrate and one of the film.", "interface_dipole_eV": "How far joining raises the film's levels against the substrate's, from where a common vacuum level puts them."}, "search": ["the learned potential PET-MAD, with D3's dispersion, relaxed 32 placings, and has a work of separation of 1.38 J/m² for this one", "Al₂O₃ ends, before relaxing and in one cell of its face, in AlO₂, Al at 0.9 Å, O₂ at 2.0 Å", "Tc ends, before relaxing and in one cell of its face, in Tc, Tc at 0.8 Å, Tc at 2.4 Å"], "other_endings": [], "bonding": "shortest distance across 2.30 Å (Tc–O, the film's atom first); contacts within 1.17 times their covalent radii and 0.7 Å of both atoms' shortest: Tc–O 8.2 per nm² at 2.30–2.32 Å, Tc–Al 10.2 per nm² at 2.92–3.00 Å", "structure": {"cell_A": [[0.0, 5.61, 0.0], [-8.709, 0.0, 0.0], [0.0, 0.0, 48.0]], "symbols": "O O Al Al O O Al Al O O O O Al Al O O Al Al O O O O Al Al O O Al Al O O O O Al Al O O Al Al O O O O Al Al O O Al Al O O O O Al Al O O Al Al O O O O Al Al O O Al Al O O O O Al Al O O Al Al O O O O Al Al O O Al Al O O O O Al Al O O Al Al O O O O Al Al O O Al Al O O O O Al Al O O Al Al O O Tc Tc Tc Tc Tc Tc Tc Tc Tc Tc Tc Tc Tc Tc Tc Tc Tc Tc Tc Tc Tc Tc Tc Tc Tc Tc Tc Tc Tc Tc Tc Tc Tc Tc Tc Tc Tc Tc Tc Tc", "substrate_atoms": 120, "positions_from_the_learned_potential_A": [[-4.35, 1.14, 7.45], [-4.35, 4.31, 7.47], [-5.81, 5.53, 7.71], [-4.35, 2.72, 8.29], [-5.81, 2.7, 9.3], [-5.8, 5.56, 9.52], [-4.35, 5.52, 10.49], [-5.8, 2.8, 11.18], [-4.35, 3.97, 11.27], [-4.35, 1.45, 11.38], [-5.81, 2.64, 13.13], [-2.9, 0.11, 13.26], [-4.35, 1.28, 13.3], [-5.81, 4.16, 14.07], [-4.35, 4.11, 15.05], [-4.35, 1.41, 15.16], [-5.81, 1.36, 16.14], [-4.35, 4.23, 16.91], [-5.81, 5.41, 16.95], [-2.9, 2.88, 17.08], [-4.35, 4.06, 18.83], [-4.35, 1.53, 18.96], [-5.81, 2.71, 19.0], [-4.35, 5.59, 19.77], [-5.81, 5.54, 20.75], [-5.81, 2.83, 20.86], [-4.35, 2.78, 21.84], [-5.81, 0.05, 22.61], [-4.35, 1.23, 22.65], [-4.35, 4.31, 22.78], [-5.81, 5.48, 24.55], [-2.89, 2.96, 24.66], [-4.35, 4.13, 24.68], [-5.8, 1.4, 25.46], [-4.33, 1.37, 26.43], [-4.33, 4.23, 26.56], [-2.9, 4.21, 27.57], [-4.41, 1.4, 28.27], [-2.91, 2.65, 28.44], [-2.91, 0.14, 28.46], [-1.45, 1.14, 7.45], [-1.45, 4.31, 7.47], [-2.9, 5.53, 7.71], [-1.45, 2.72, 8.29], [-2.9, 2.7, 9.3], [-2.9, 5.56, 9.52], [-1.45, 5.52, 10.49], [-2.9, 2.8, 11.18], [-1.45, 3.97, 11.27], [-1.45, 1.45, 11.38], [-2.9, 2.64, 13.13], [-0.0, 0.11, 13.26], [-1.45, 1.28, 13.3], [-2.9, 4.16, 14.07], [-1.45, 4.11, 15.05], [-1.45, 1.41, 15.16], [-2.9, 1.36, 16.14], [-1.45, 4.23, 16.91], [-2.9, 5.41, 16.95], [-0.0, 2.88, 17.08], [-1.45, 4.06, 18.83], [-1.45, 1.53, 18.96], [-2.9, 2.71, 19.0], [-1.45, 5.59, 19.77], [-2.9, 5.54, 20.75], [-2.9, 2.83, 20.86], [-1.45, 2.78, 21.84], [-2.9, 0.05, 22.61], [-1.45, 1.23, 22.65], [-1.45, 4.31, 22.78], [-2.89, 5.48, 24.55], [-0.01, 2.96, 24.66], [-1.45, 4.14, 24.69], [-2.88, 1.41, 25.46], [-1.45, 1.38, 26.5], [-1.45, 4.23, 26.6], [-8.71, 4.21, 27.57], [-1.45, 1.4, 28.38], [-8.7, 2.65, 28.44], [-8.69, 0.14, 28.46], [-7.26, 1.14, 7.45], [-7.26, 4.31, 7.47], [-8.71, 5.53, 7.71], [-7.26, 2.72, 8.29], [-8.71, 2.7, 9.3], [-8.71, 5.56, 9.52], [-7.26, 5.52, 10.49], [-8.71, 2.8, 11.18], [-7.26, 3.97, 11.27], [-7.26, 1.45, 11.38], [-8.71, 2.64, 13.13], [-5.81, 0.11, 13.26], [-7.26, 1.28, 13.3], [0.0, 4.16, 14.07], [-7.26, 4.11, 15.05], [-7.26, 1.41, 15.16], [0.0, 1.36, 16.14], [-7.26, 4.23, 16.91], [0.0, 5.41, 16.95], [-5.81, 2.88, 17.08], [-7.26, 4.06, 18.83], [-7.26, 1.53, 18.96], [0.0, 2.71, 19.0], [-7.26, 5.59, 19.77], [0.0, 5.54, 20.75], [0.0, 2.83, 20.86], [-7.26, 2.78, 21.84], [0.0, 0.05, 22.61], [-7.26, 1.23, 22.65], [-7.26, 4.31, 22.78], [-0.01, 5.48, 24.55], [-5.81, 2.96, 24.67], [-7.26, 4.13, 24.68], [-0.02, 1.41, 25.46], [-7.28, 1.37, 26.43], [-7.28, 4.23, 26.56], [-5.81, 4.21, 27.5], [-7.2, 1.4, 28.27], [-5.81, 2.64, 28.3], [-5.8, 0.15, 28.33], [-1.45, 4.19, 40.55], [-3.62, 2.79, 39.93], [-1.44, 2.8, 38.37], [-3.63, 1.39, 37.6], [-1.44, 4.2, 35.98], [-3.63, 2.8, 35.24], [-1.44, 2.8, 33.64], [-3.62, 1.4, 32.86], [-1.44, 4.2, 31.41], [-3.6, 2.8, 30.62], [-5.8, 4.19, 40.55], [-7.98, 2.79, 39.93], [-5.79, 2.8, 38.37], [-7.98, 1.39, 37.6], [-5.8, 4.2, 35.98], [-7.97, 2.8, 35.24], [-5.8, 2.79, 33.6], [-7.98, 1.4, 32.86], [-5.8, 4.2, 31.36], [-8.0, 2.8, 30.62], [-1.45, 1.39, 40.55], [-3.62, 5.6, 39.93], [-1.44, 5.6, 38.37], [-3.63, 4.2, 37.6], [-1.44, 1.39, 35.98], [-3.63, 5.61, 35.24], [-1.45, 5.61, 33.64], [-3.63, 4.2, 32.89], [-1.44, 1.4, 31.4], [-3.6, 5.61, 30.62], [-5.8, 1.39, 40.55], [-7.98, 5.6, 39.93], [-5.79, 5.6, 38.37], [-7.98, 4.2, 37.6], [-5.8, 1.39, 35.98], [-7.97, 5.61, 35.24], [-5.8, 0.0, 33.6], [-7.97, 4.2, 32.89], [-5.8, 1.39, 31.34], [-8.0, 5.61, 30.62]], "relaxed_positions_A": [[-4.35, 1.14, 7.45], [-4.35, 4.31, 7.47], [-5.81, 5.53, 7.71], [-4.35, 2.72, 8.29], [-5.81, 2.7, 9.3], [-5.8, 5.56, 9.52], [-4.35, 5.52, 10.49], [-5.8, 2.8, 11.18], [-4.35, 3.97, 11.27], [-4.35, 1.45, 11.38], [-5.81, 2.64, 13.13], [-2.9, 0.11, 13.26], [-4.35, 1.28, 13.3], [-5.81, 4.16, 14.07], [-4.35, 4.11, 15.05], [-4.35, 1.41, 15.16], [-5.81, 1.36, 16.14], [-4.35, 4.23, 16.91], [-5.81, 5.41, 16.95], [-2.9, 2.88, 17.08], [-4.35, 4.06, 18.83], [-4.35, 1.53, 18.96], [-5.81, 2.71, 19.0], [-4.35, 5.59, 19.77], [-5.81, 5.54, 20.75], [-5.81, 2.83, 20.86], [-4.35, 2.78, 21.84], [-5.81, 0.05, 22.61], [-4.35, 1.23, 22.65], [-4.35, 4.31, 22.78], [-5.81, 5.48, 24.53], [-2.89, 2.95, 24.66], [-4.35, 4.13, 24.7], [-5.81, 1.4, 25.45], [-4.34, 1.37, 26.42], [-4.34, 4.23, 26.56], [-2.91, 4.21, 27.57], [-4.4, 1.4, 28.26], [-2.94, 2.66, 28.44], [-2.94, 0.14, 28.46], [-1.45, 1.14, 7.45], [-1.45, 4.31, 7.47], [-2.9, 5.53, 7.71], [-1.45, 2.72, 8.29], [-2.9, 2.7, 9.3], [-2.9, 5.56, 9.52], [-1.45, 5.52, 10.49], [-2.9, 2.8, 11.18], [-1.45, 3.97, 11.27], [-1.45, 1.45, 11.38], [-2.9, 2.64, 13.13], [0.0, 0.11, 13.26], [-1.45, 1.28, 13.3], [-2.9, 4.16, 14.07], [-1.45, 4.11, 15.05], [-1.45, 1.41, 15.16], [-2.9, 1.36, 16.14], [-1.45, 4.23, 16.91], [-2.9, 5.41, 16.95], [0.0, 2.88, 17.08], [-1.45, 4.06, 18.83], [-1.45, 1.53, 18.96], [-2.9, 2.71, 19.0], [-1.45, 5.59, 19.77], [-2.9, 5.54, 20.75], [-2.9, 2.83, 20.86], [-1.45, 2.78, 21.84], [-2.9, 0.05, 22.61], [-1.45, 1.23, 22.65], [-1.45, 4.31, 22.78], [-2.89, 5.49, 24.54], [-0.01, 2.95, 24.66], [-1.45, 4.13, 24.71], [-2.88, 1.41, 25.48], [-1.45, 1.38, 26.51], [-1.45, 4.23, 26.6], [-8.7, 4.21, 27.57], [-1.45, 1.4, 28.43], [-8.67, 2.66, 28.44], [-8.67, 0.14, 28.46], [-7.26, 1.14, 7.45], [-7.26, 4.31, 7.47], [-8.71, 5.53, 7.71], [-7.26, 2.72, 8.29], [-8.71, 2.7, 9.3], [-8.71, 5.56, 9.52], [-7.26, 5.52, 10.49], [-8.71, 2.8, 11.18], [-7.26, 3.97, 11.27], [-7.26, 1.45, 11.38], [-8.71, 2.64, 13.13], [-5.81, 0.11, 13.26], [-7.26, 1.28, 13.3], [0.0, 4.16, 14.07], [-7.26, 4.11, 15.05], [-7.26, 1.41, 15.16], [0.0, 1.36, 16.14], [-7.26, 4.23, 16.91], [0.0, 5.41, 16.95], [-5.81, 2.88, 17.08], [-7.26, 4.06, 18.83], [-7.26, 1.53, 18.96], [0.0, 2.71, 19.0], [-7.26, 5.59, 19.77], [0.0, 5.54, 20.75], [0.0, 2.83, 20.86], [-7.26, 2.78, 21.84], [0.0, 0.05, 22.61], [-7.26, 1.23, 22.65], [-7.26, 4.31, 22.78], [-0.01, 5.49, 24.54], [-5.81, 2.96, 24.65], [-7.26, 4.13, 24.7], [-0.02, 1.41, 25.48], [-7.27, 1.37, 26.42], [-7.27, 4.23, 26.56], [-5.81, 4.21, 27.54], [-7.21, 1.4, 28.26], [-5.81, 2.64, 28.32], [-5.81, 0.16, 28.35], [-1.44, 4.2, 40.57], [-3.62, 2.8, 39.95], [-1.44, 2.8, 38.38], [-3.62, 1.4, 37.62], [-1.44, 4.21, 36.0], [-3.62, 2.8, 35.29], [-1.44, 2.81, 33.67], [-3.65, 1.4, 32.93], [-1.44, 4.21, 31.42], [-3.55, 2.81, 30.67], [-5.8, 4.2, 40.57], [-7.98, 2.8, 39.95], [-5.79, 2.8, 38.38], [-7.98, 1.4, 37.62], [-5.8, 4.21, 36.0], [-7.98, 2.8, 35.29], [-5.8, 2.79, 33.63], [-7.95, 1.4, 32.92], [-5.8, 4.21, 31.38], [-8.05, 2.81, 30.67], [-1.44, 1.4, 40.57], [-3.62, 5.6, 39.95], [-1.44, 5.61, 38.38], [-3.62, 4.2, 37.62], [-1.44, 1.4, 36.0], [-3.62, 5.61, 35.29], [-1.44, 5.6, 33.67], [-3.65, 4.2, 32.94], [-1.45, 1.4, 31.43], [-3.55, 5.6, 30.67], [-5.8, 1.4, 40.57], [-7.98, 5.6, 39.95], [-5.79, 5.61, 38.38], [-7.98, 4.2, 37.62], [-5.8, 1.4, 36.0], [-7.97, 5.61, 35.29], [-5.8, 0.01, 33.63], [-7.95, 4.2, 32.94], [-5.8, 1.4, 31.36], [-8.05, 5.6, 30.67]], "largest_force_eV_per_A": 0.063}, "run_times": ["structure search with the learned potential PET-MAD and D3 (160 atoms): 416 s on 16 vCPUs (AMD EPYC).", "r²SCAN+rVV10 potentials and edges of a bulk crystal in our DFT code (10 atoms): 5 s on 16 vCPUs (Intel Xeon).", "HSE06 band edges of a bulk crystal in our DFT code (10 atoms): 27 s on 16 vCPUs (Intel Xeon).", "r²SCAN+rVV10 relaxation of a slab in our DFT code, 3 runs (40 to 160 atoms): 29 to 434 s each on 16 vCPUs (AMD EPYC, Intel Xeon).", "r²SCAN+rVV10 single point of a slab in our DFT code, 3 runs (40 to 160 atoms): 28 to 249 s each on 16 vCPUs (AMD EPYC, Intel Xeon)."]}